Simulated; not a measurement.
{"formula": "GdLu7O12", "space_group": "I2_12_12_1", "property": "phonon spectrum", "method": {"name": "harmonic phonons by finite displacements in r²SCAN", "program": "The DFT code for the forces and phonopy 4.13 for the interpolation, with our own scripts for the force constants and sums", "known_error": "In our tests of r²SCAN on magnetic insulators, mostly with a U, the highest optical frequency at Γ, without any longitudinal shift, was typically 1% from the measured one and at worst 35% (17 crystals), and the entropy, which lacks the spins' part, up to 22% too low (4)."}, "notes": ["The force constants are from frozen waves at 5 distinct wavevectors, on a superlattice that is at least 18 Å across.", "The LO–TO splitting is from Born charges and ε∞ found by perturbation theory with PBEsol, on the crystal as relaxed in PBEsol, so the longitudinal modes and the highest frequency are less sure than the rest.", "The sums over the modes are given whether or not the crystal survives to each temperature, and leave out anharmonicity, thermal expansion and the spins' part.", "An instability between the calculated wavevectors could be missed, as could a weak one to a uniform strain.", "The Debye temperature is that of a Debye spectrum with the same mean frequency, and can lie far from the usual one, which rests on the sound waves.", "The dispersion's lines are in the reciprocal axes of the conventional cell, and run from Γ up to the wave that doubles the primitive cell. A point with * is interpolated, which is least sure for the lowest branches, and can make a real mode imaginary. At ζ = 0 the longitudinal modes have their shift for that direction. Only the lowest and the highest modes are listed, and … stands for the rest.", "Wavevectors q are in the reciprocal axes of the conventional cell.", "The remaining notes are on the crystal's structure and ground state.", "The gap in r²SCAN is typically 20 to 30% too narrow, by our tests.", "r²SCAN can choose the wrong magnetic order, or give one to a crystal that really has none."], "caution": "The crystal's structure or ground state is in some doubt; see the notes after the results.", "structure": {"cell": {"a": 10.407, "b": 10.414, "c": 10.423}, "sites": [["Gd", "4c", 0, 0.25, 0.2182], ["Lu", "4a", 0.2847, 0, 0.25], ["Lu", "4a", 0.7811, 0, 0.25], ["Lu", "4b", 0.25, 0.2149, 0], ["Lu", "4b", 0.25, 0.7172, 0], ["Lu", "4c", 0, 0.25, 0.7169], ["Lu", "8d", 0.0015, 0.4995, 0.9973], ["O", "8d", 0.0971, 0.1419, 0.8695], ["O", "8d", 0.1006, 0.362, 0.3739], ["O", "8d", 0.1294, 0.4015, 0.6432], ["O", "8d", 0.1321, 0.0923, 0.1375], ["O", "8d", 0.1409, 0.1303, 0.5978], ["O", "8d", 0.1447, 0.3709, 0.0966]], "relaxed_in": "r²SCAN", "starting_structure": "a guess, made by putting other elements into another crystal's structure, and relaxing or resizing it with learned potentials"}, "values": {"has_imaginary_modes": false, "highest_frequency_cm-1": 621, "optical_frequencies_at_gamma_cm-1": [83, 86, 88, 90, 95, 96, 96, 97, 97, 100, 101, 101, 112, 112, 114, 116, 123, 123, 124, 130, 130, 130, 131, 134, 135, 141, 143, 144, 145, 146, 170, 170, 174, 174, 175, 176, 178, 179, 179, 180, 182, 183, 216, 217, 217, 278, 282, 286, 309, 311, 312, 318, 320, 320, 321, 326, 331, 332, 333, 333, 333, 338, 341, 353, 358, 358, 358, 359, 361, 363, 363, 366, 367, 368, 372, 384, 388, 388, 390, 396, 398, 405, 407, 409, 413, 423, 423, 426, 440, 445, 447, 448, 454, 469, 475, 477, 484, 486, 490, 500, 507, 508, 521, 534, 536, 542, 565, 568, 568, 580, 586, 590, 596, 601, 606, 609, 611], "frequencies_at_zone_boundary_cm-1": {"q = (1/2, 1/2, 0)": [54, 55, 64, 66, 78, 80, 90, 91, 93, 93, 98, 98, 103, 103, 104, 105, 115, 116, 116, 117, 118, 119, 121, 122, 126, 126, 128, 128, 139, 140, 143, 145, 156, 158, 164, 166, 172, 173, 186, 186, 187, 194, 196, 197, 200, 202, 203, 204, 280, 282, 299, 299, 302, 305, 308, 309, 314, 316, 325, 325, 328, 329, 332, 333, 343, 343, 354, 356, 358, 358, 363, 364, 369, 372, 378, 379, 381, 383, 388, 391, 398, 402, 404, 405, 408, 409, 413, 416, 419, 420, 426, 429, 451, 453, 468, 470, 478, 479, 483, 487, 497, 500, 500, 503, 528, 529, 537, 539, 560, 564, 575, 576, 584, 586, 588, 594, 610, 610, 612, 613], "q = (1/2, 0, 1/2)": [54, 55, 65, 66, 78, 80, 89, 92, 92, 93, 98, 98, 103, 104, 105, 106, 114, 114, 115, 116, 118, 119, 122, 122, 126, 127, 129, 130, 138, 139, 143, 144, 155, 159, 167, 167, 171, 172, 186, 186, 190, 191, 196, 198, 199, 200, 204, 206, 284, 288, 296, 298, 302, 305, 308, 311, 313, 316, 323, 326, 329, 329, 333, 333, 340, 343, 348, 349, 356, 359, 364, 364, 371, 372, 382, 383, 385, 386, 390, 390, 394, 396, 402, 406, 409, 411, 415, 418, 421, 421, 426, 428, 450, 452, 467, 469, 478, 481, 488, 489, 494, 496, 498, 504, 527, 527, 536, 542, 563, 563, 571, 572, 584, 588, 590, 594, 608, 608, 615, 616], "q = (0, 1/2, 1/2)": [54, 55, 65, 66, 80, 80, 91, 92, 92, 92, 97, 98, 101, 102, 105, 106, 115, 116, 116, 117, 119, 119, 121, 121, 126, 127, 129, 129, 137, 138, 144, 144, 156, 158, 168, 168, 172, 173, 182, 184, 188, 194, 196, 198, 198, 201, 204, 206, 282, 290, 298, 298, 302, 304, 310, 310, 313, 316, 318, 321, 325, 329, 335, 335, 344, 345, 353, 353, 355, 358, 365, 366, 367, 371, 375, 381, 383, 385, 390, 392, 394, 398, 400, 405, 406, 411, 414, 419, 424, 426, 428, 430, 449, 452, 468, 469, 477, 480, 484, 485, 496, 497, 501, 502, 527, 531, 538, 541, 559, 562, 573, 578, 584, 587, 588, 591, 609, 611, 613, 614], "q = (0, 0, 1)": [73, 75, 75, 77, 78, 84, 84, 84, 85, 90, 92, 92, 92, 92, 93, 104, 104, 105, 105, 106, 124, 126, 127, 130, 135, 135, 136, 144, 146, 147, 150, 151, 152, 152, 165, 168, 170, 172, 175, 176, 184, 187, 188, 192, 203, 206, 208, 208, 273, 278, 285, 290, 292, 299, 300, 303, 307, 317, 321, 322, 327, 333, 334, 339, 341, 342, 345, 348, 350, 353, 369, 371, 373, 377, 378, 382, 382, 383, 386, 395, 396, 403, 404, 406, 410, 412, 418, 420, 425, 432, 433, 433, 435, 437, 465, 471, 483, 484, 489, 493, 495, 498, 500, 507, 517, 523, 525, 569, 574, 575, 576, 578, 580, 581, 584, 590, 591, 614, 617, 621]}, "dispersion_cm-1": {"(ζ, 0, 0)": {"ζ = 0": [0, 0, 0, 83, 86, 88, 90, 95, 96, 97, 97, 97, 100, 101, 101, 112, 112, "…", 601, 604, 606, 610, 611], "ζ = 1/2*": [46, 46, 78, 79, 81, 84, 86, 87, 91, 92, 95, 96, 97, 100, 103, "…", 598, 599, 612, 615, 615], "ζ = 1": [73, 75, 75, 77, 78, 84, 84, 85, 85, 90, 92, 92, 92, 92, 93, 104, 104, "…", 590, 591, 614, 617, 621]}, "(0, ζ, 0)": {"ζ = 0": [0, 0, 0, 83, 86, 88, 90, 95, 96, 97, 97, 97, 100, 101, 101, 112, 112, "…", 597, 601, 606, 609, 611], "ζ = 1/2*": [45, 46, 79, 80, 82, 86, 86, 86, 90, 93, 95, 95, 98, 100, 101, 104, "…", 596, 604, 608, 612, 618], "ζ = 1": [73, 75, 75, 77, 78, 84, 84, 85, 85, 90, 92, 92, 92, 92, 93, 104, 104, "…", 590, 591, 614, 617, 621]}, "(0, 0, ζ)": {"ζ = 0": [0, 0, 0, 83, 86, 88, 90, 95, 96, 97, 97, 97, 100, 101, 101, 112, 112, "…", 601, 605, 606, 609, 611], "ζ = 1/2*": [45, 46, 79, 80, 81, 86, 86, 88, 91, 92, 94, 95, 98, 99, 102, "…", 596, 603, 609, 615, 618], "ζ = 1": [73, 75, 75, 77, 78, 84, 84, 85, 85, 90, 92, 92, 92, 92, 93, 104, 104, "…", 590, 591, 614, 617, 621]}}, "density_of_states": {"bin_width_cm-1": 40, "percent_of_modes": [0, 4, 13, 11, 9, 3, 0, 8, 9, 10, 8, 4, 6, 4, 6, 3]}, "mean_frequency_cm-1": 309, "mean_frequency_by_element_cm-1": {"Gd": 152, "Lu": 142, "O": 420}, "debye_temperature_of_the_mean_frequency_K": 593, "widest_gap_cm-1": 56, "branch_groups": [{"branches": 48, "range_cm-1": [0, 217], "kinetic_energy_percent": {"Lu": 84, "Gd": 12}}, {"branches": 56, "range_cm-1": [273, 508], "kinetic_energy_percent": {"O": 97}}, {"branches": 16, "range_cm-1": [517, 621], "kinetic_energy_percent": {"O": 98}}], "zero_point_energy_meV_per_atom": 57.5, "vibrational_free_energy_meV_per_atom": {"50 K": 57, "100 K": 55, "200 K": 44, "298 K": 25, "600 K": -71, "1000 K": -255}, "vibrational_entropy_J_per_K_mol_atoms": {"50 K": 1.7, "100 K": 6.1, "200 K": 14.9, "298 K": 22.2, "600 K": 37.8, "1000 K": 50.0}, "isochoric_heat_capacity_J_per_K_mol_atoms": {"50 K": 3.8, "100 K": 9.1, "200 K": 16.5, "298 K": 20.2, "600 K": 23.6, "1000 K": 24.4}, "isochoric_specific_heat_at_298_K_J_per_g_K": 0.257, "mean_on_site_force_constant_N_per_m": {"Gd": 266, "Lu": 255, "O": 178}, "rms_displacement_along_one_axis_at_298_K_Å": {"Gd": 0.061, "Lu": 0.061, "O": 0.072}, "rms_displacement_along_one_axis_at_0_K_Å": {"Gd": 0.029, "Lu": 0.029, "O": 0.053}, "rms_displacement_by_axis_at_298_K_Å": {"Gd": {"a": 0.061, "b": 0.062, "c": 0.06}, "Lu": {"a": 0.061, "b": 0.061, "c": 0.061}, "O": {"a": 0.072, "b": 0.072, "c": 0.072}}}, "ground_state": {"method": "r²SCAN", "program": "dft", "energy_above_hull_meV_per_atom": 5, "magnetic_order": "ferromagnetic", "kind_of_order_is_decided_in_this_method": false}, "notes_on_the_results": {"notes": ["The optical frequencies at Γ are without the shift of the longitudinal modes, which takes none above the highest.", "The zone's boundary is listed only where a wave doubles the cell. The softest mode there has 81% of its kinetic energy on Lu.", "The forces are those of its calculated ferromagnetic order at 0 K.", "The remaining notes are on the crystal's structure and ground state.", "The magnetic order is undecided, since the lowest states are too close to rank with confidence."]}, "run_times": {"this_property": ["r²SCAN single point, 277 runs (spin-polarised): from 50 s (40 atoms, 32 k-points) to 5.3 min (80 atoms, 16 k-points) on 16 vCPUs, summing to 11 h.", "PBEsol single point (40 atoms, 3×3×3 k-mesh, spin-polarised): 72 s on 4 vCPUs (AMD EPYC).", "PBEsol single point (40 atoms, 72 k-points, spin-polarised): 41 s on 16 vCPUs (AMD EPYC).", "PBEsol relaxation (40 atoms, 3×3×3 k-mesh, spin-polarised, 6 steps): 95 s on 16 vCPUs (AMD EPYC).", "PBEsol single point with band energies, 3 runs (40 atoms, 72 k-points, spin-polarised): from 46 s (bands at 4 k-points) to 2.9 min (bands at 37 k-points) on 16 vCPUs (AMD EPYC), summing to 4.8 min.", "PBEsol DFPT permittivity and Born charges with their ground state (40 atoms, 3×3×3 k-mesh, further k-points of its own for the field's response, spin-polarised): 2.3 min on 16 vCPUs (AMD EPYC).", "phonopy, phonon spectrum and thermal properties from given force constants (40 atoms): 10 s on 4 vCPUs (AMD EPYC).", "phonopy, phonon density of states from given force constants (40 atoms): 4 s on 4 vCPUs (AMD EPYC).", "phonopy, phonon dispersion from given force constants (40 atoms): 2 s on 4 vCPUs (AMD EPYC).", "Together these used 182 vCPU-hours."]}}